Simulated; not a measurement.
{"formula": "ZrNb3O6", "space_group": "R-3", "property": "lattice thermal conductivity", "of": {"temperature_K": 300}, "method": {"name": "the phonons' Boltzmann equation with three-phonon, four-phonon and isotope scattering, and wave-like tunnelling between branches, on forces from r²SCAN", "program": "The DFT code, phono3py 4.13 and FourPhonon 1.3, with our own scripts for the force constants", "known_error": "In our test of r²SCAN near 300 K on 44 crystals that are bonded in three dimensions, it lay typically 13% above single crystals' measured values and 50% above polycrystals', and one in ten was off by a factor of 2."}, "notes": ["The crystal is taken as perfectly ordered, and any mixing of its elements on one kind of site, as in a solid solution, would usually lower the conductivity, and greatly if their masses differ widely.", "The conductivity is a mean over directions, for the perfect lattice as it is at 0 K, whether or not that survives to this temperature.", "The force constants were fitted to the forces in 70 randomly displaced supercells, with Born charges found by perturbation theory with r²SCAN.", "The strongest bonds set the cubic forces' share, which says little of a loosely held atom.", "The carriers' medians are weighted by the heat that each mode carries, and that of the free path needn't be the product of the other two. These medians follow whichever modes still carry the heat, so more scattering can raise them.", "Branches are counted from the lowest at each wavevector.", "The phonons' mesh has 441 wavevectors, and a listed mode's share of the heat is that of all its equivalent wavevectors together. The modes nearest Γ also stand for the longer waves that the mesh misses, so their shares, and those of the lowest frequencies, depend on the mesh.", "Tunnelling between branches is in the conductivity, and is left out of the shares of the heat and of the medians.", "The grains' walls are taken to scatter every phonon. The values by axis within one grain have the bulk crystal's tunnelling.", "An element's sites are numbered in the order in which the structure lists them.", "Wavevectors q are in the reciprocal axes of the conventional cell.", "The remaining notes are on the crystal's structure and ground state.", "The gap in r²SCAN is typically 20 to 30% too narrow, by our tests."], "structure": {"cell": {"a": 8.179, "c": 14.559}, "sites": [["Zr", "6c", 0, 0, 0.2232], ["Nb", "18f", 0.0217, 0.2094, 0.4224], ["O", "18f", 0.0219, 0.2042, 0.6722], ["O", "18f", 0.0799, 0.503, 0.8302]], "relaxed_in": "r²SCAN", "starting_structure": "a guess, made by putting other elements into another crystal's structure, and relaxing or resizing it with learned potentials"}, "values": {"conductivity_W_per_m_K": 12, "conductivity_by_axis_W_per_m_K": {"a": 12, "b": 12, "c": 14}, "isotopically_pure_conductivity_W_per_m_K": 12, "conductivity_in_100_nm_grains_W_per_m_K": 5.6, "conductivity_by_axis_within_one_100_nm_grain_W_per_m_K": {"a": 5.2, "b": 5.2, "c": 6.2}, "frequency_below_which_heat_is_carried_in_100_nm_grains_cm-1": {"50%": 77, "90%": 200}, "percent_of_heat_by_the_lowest_three_branches_in_100_nm_grains": 80, "lattice_thermal_diffusivity_mm2_per_s": 5.4, "isochoric_heat_capacity_MJ_per_m3_K": 2.27, "heat_carriers": {"median_free_path_nm": 120, "median_speed_km_per_s": 3.6, "median_lifetime_ps": 28, "percent_of_heat_capacity_that_carries_half_the_heat": 0.53}, "frequency_below_which_heat_is_carried_cm-1": {"50%": 55, "90%": 113}, "percent_of_heat_by_frequency_cm-1": {"0 to 40": 29, "40 to 60": 26, "60 to 80": 19, "80 to 100": 12, "100 to 120": 4, "120 to 140": 2, "140 to 160": 1, "160 to 180": 1, "180 to 200": 1, "over 200": 4}, "percent_of_heat_by_branch": {"1": 40, "2": 29, "3": 22, "4": 1, "5": 1, "6": 1, "7 to 60": 6}, "modes_that_carry_the_most_heat": [{"branch": 1, "at": "q = (1/7, 0, 0)", "equivalent_wavevectors": 6, "frequency_cm-1": 20, "speed_km_per_s": 3.6, "lifetime_ps": 200, "percent_of_heat": 7.3}, {"branch": 3, "at": "q = (1/7, 0, 0)", "equivalent_wavevectors": 6, "frequency_cm-1": 44, "speed_km_per_s": 6.5, "lifetime_ps": 52, "percent_of_heat": 6.0}, {"branch": 1, "at": "q = (0, 1/7, 1/3)", "equivalent_wavevectors": 6, "frequency_cm-1": 33, "speed_km_per_s": 3.4, "lifetime_ps": 150, "percent_of_heat": 4.5}, {"branch": 2, "at": "q = (1/7, 0, 1/3)", "equivalent_wavevectors": 6, "frequency_cm-1": 36, "speed_km_per_s": 3.9, "lifetime_ps": 100, "percent_of_heat": 4.2}, {"branch": 2, "at": "q = (1/7, 0, 0)", "equivalent_wavevectors": 6, "frequency_cm-1": 27, "speed_km_per_s": 4.4, "lifetime_ps": 78, "percent_of_heat": 4.0}, {"branch": 1, "at": "q = (1/7, 0, 1/3)", "equivalent_wavevectors": 6, "frequency_cm-1": 30, "speed_km_per_s": 3.2, "lifetime_ps": 120, "percent_of_heat": 3.3}, {"branch": 3, "at": "q = (0, 1/7, 1/3)", "equivalent_wavevectors": 6, "frequency_cm-1": 64, "speed_km_per_s": 5.9, "lifetime_ps": 27, "percent_of_heat": 2.6}, {"branch": 3, "at": "q = (0, 0, 1/3)", "equivalent_wavevectors": 2, "frequency_cm-1": 48, "speed_km_per_s": 6.0, "lifetime_ps": 60, "percent_of_heat": 2.6}], "heat_capacity_weighted_anharmonic_linewidth_percent_of_frequency": 0.94, "cubic_forces_at_classical_thermal_displacements_percent_of_harmonic": 12, "four_phonon_percent_of_heat_carrying_phonons_scattering": 2, "tunnelling_percent_of_conductivity": 2}, "ground_state": {"method": "r²SCAN", "program": "dft", "energy_above_hull_meV_per_atom": 0, "magnetic_order": "none"}, "notes_on_the_results": {"notes": ["The conductivity would be 2% higher without four-phonon scattering, and unchanged in the relaxation-time approximation.", "Our own correction for the longest sound waves, which phono3py's mesh samples poorly, gives 16% of the conductivity.", "Tunnelling isn't calculated again for the mean values without four-phonon scattering, with one isotope of each element and in grains, but is held at 0.24 W/(m K).", "By the fitted force constants, the lowest optical mode at Γ is 123 cm⁻¹, moving the atoms mostly perpendicular to c, with 56% of its kinetic energy on Nb and 41% on O (39% on O2); and the lowest mode of the waves that double the cell, at q = (1/2, 0, 1/2), is 56 cm⁻¹, moving the atoms mostly perpendicular to c, with 63% of its kinetic energy on Nb, 20% on Zr and 17% on O.", "A separate calculation of its harmonic spectrum, by frozen waves, found no imaginary mode at its own wavevectors."]}, "run_times": {"this_property": ["Drawing of randomly displaced supercells: 3 s on 4 vCPUs (Intel Xeon).", "r²SCAN single point, 74 runs: from 10 s (80 atoms, 4 k-points) to 71 s (100 atoms, 18 k-points) on 16 vCPUs, summing to 29 min.", "r²SCAN DFPT permittivity and Born charges with their ground state (20 atoms, 80 k-points, further k-points of its own for the field's response): 25 s on 16 vCPUs (AMD EPYC).", "phono3py and FourPhonon, phonon Boltzmann transport with three-phonon scattering and randomly sampled four-phonon processes, after a fit of force constants to given forces (20 atoms, 441 three-phonon q-points): 5.2 min on 16 vCPUs (AMD EPYC).", "Together these used 9.3 vCPU-hours."]}}